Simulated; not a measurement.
{"series": "Adsorption of Zr(NEtMe)4 on bixbyite Y₂O₃(111)", "what_changes": "how the surface is ended", "about": "These values are gathered from the members' own records, and the series may have further members that aren't given here. A pair of members is compared in the methods that have both. The methods disagree on it if two put it in opposite orders, each by more than any stated margin, and it's otherwise too close to tell if one is within that margin. Signs are counted likewise. A percentage is null where the mean size is within the margin. Agreement between methods doesn't show that they're right.", "quantities": [{"quantity": "adsorption energy, in eV", "methods_and_checks": ["Plane-wave PAW DFT, with one adsorbate in a periodic slab's cell. A learned potential proposed the poses, r²SCAN+rVV10 relaxed the best, and the other functionals took its lowest structure, which they relaxed again on metals and left as it was elsewhere, so another form may be lower in them. Each value is for the lowest structure found in which the adsorbate stays whole, counted from the clean slab and the free adsorbate, and is negative for binding. A member that reacted in every start, or in effect in its lowest structure, is missing. Reactions weren't searched for and no barrier was calculated, so a member with no remark on a lower product may be only metastable too. Members can also differ in their cell, as each one's coverage shows, and unlike surfaces in their slab's thickness and in how fully they're ended."], "members": [{"member": "bare bixbyite Y₂O₃(111)", "note": "0.5 per nm²; Zr bonded to the surface's O at 2.16 Å; its class is unchecked against measurements", "r²SCAN+rVV10": -3.36, "rev-vdW-DF2": -2.83, "RPBE-D3": -2.93, "HSE06-D3": -3.72, "ωB97M-V": -3.58}, {"member": "fluorinated bixbyite Y₂O₃(111), with 3.1 bridging F per nm²", "note": "0.5 per nm²; Zr bonded to the surface's O at 2.17 Å; its class is unchecked against measurements", "r²SCAN+rVV10": -2.44, "rev-vdW-DF2": -1.88, "RPBE-D3": -1.86, "HSE06-D3": -2.7, "ωB97M-V": -2.61}, {"member": "hydroxylated bixbyite Y₂O₃(111), with 3.1 bridging OH per nm²", "note": "0.5 per nm²; Zr bonded to the surface's O at 2.18 Å; its class is unchecked against measurements", "r²SCAN+rVV10": -2.27, "rev-vdW-DF2": -1.72, "RPBE-D3": -1.77, "HSE06-D3": -2.52, "ωB97M-V": -2.45}], "agreement": {"margin": 0.05, "all methods": {"on_each_member's_sign": {"agree": 3, "disagree": 0}, "on_each_pair's_order": {"agree": 3, "disagree": 0}}, "rev-vdW-DF2 against r²SCAN+rVV10": {"on_each_member's_sign": {"agree": 3, "disagree": 0}, "on_each_pair's_order": {"agree": 3, "disagree": 0}, "mean_difference": 0.547, "mean_absolute_difference_as_percent_of_the_mean_size": 20.3, "mean_absolute_difference_in_changes_between_members_as_percent_of_their_mean_size": 2.8}, "RPBE-D3 against r²SCAN+rVV10": {"on_each_member's_sign": {"agree": 3, "disagree": 0}, "on_each_pair's_order": {"agree": 3, "disagree": 0}, "mean_difference": 0.503, "mean_absolute_difference_as_percent_of_the_mean_size": 18.7, "mean_absolute_difference_in_changes_between_members_as_percent_of_their_mean_size": 13.8}, "HSE06-D3 against r²SCAN+rVV10": {"on_each_member's_sign": {"agree": 3, "disagree": 0}, "on_each_pair's_order": {"agree": 3, "disagree": 0}, "mean_difference": -0.29, "mean_absolute_difference_as_percent_of_the_mean_size": 10.8, "mean_absolute_difference_in_changes_between_members_as_percent_of_their_mean_size": 10.1}, "ωB97M-V against r²SCAN+rVV10": {"on_each_member's_sign": {"agree": 3, "disagree": 0}, "on_each_pair's_order": {"agree": 3, "disagree": 0}, "mean_difference": -0.19, "mean_absolute_difference_as_percent_of_the_mean_size": 7.1, "mean_absolute_difference_in_changes_between_members_as_percent_of_their_mean_size": 4.6}}}]}